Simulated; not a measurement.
{"formula": "HfMnIn5", "space_group": "P4/mmm", "property": "altermagnetism and spin splitting", "method": {"name": "r²SCAN", "program": "dft", "known_error": "Its classing of a given order agreed with a second analysis for all 137 antiferromagnets in our tests, so it is as sure as the calculated order and structure."}, "notes": ["In the calculated order, spins are opposed in all of the Mn–Mn pairs at 4.61 Å and in none at 6.52 Å. The real crystal's pattern can be another.", "The values leave out spin–orbit coupling.", "The remaining notes are on the crystal's structure and ground state.", "r²SCAN can give a metal moments that are too large, or that the real one lacks, and can choose the wrong order."], "structure": {"cell": {"a": 4.614, "c": 7.288}, "sites": [["Hf", "1a", 0, 0, 0], ["Mn", "1b", 0, 0, 0.5], ["In", "1c", 0.5, 0.5, 0], ["In", "4i", 0, 0.5, 0.2923]], "relaxed_in": "r²SCAN", "starting_structure": "a guess, made by putting other elements into a known structure and scaling its cell"}, "values": {"is_altermagnet": false, "largest_spin_moment_within_a_sphere_μB": 3.51}, "ground_state": {"method": "r²SCAN", "program": "dft", "energy_above_hull_meV_per_atom": 73, "magnetic_order": "antiferromagnetic"}, "notes_on_the_results": {"notes": ["It isn't an altermagnet, since a translation takes one spin's atoms to the other's, which makes the two spins' bands the same at every k-point. None of the orders that were searched is one."]}}